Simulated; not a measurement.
{"formula": "MgMn6Si6", "space_group": "P6/mmm", "property": "orbital make-up of the electronic states", "method": {"name": "r²SCAN, with Löwdin's projections of the states", "program": "our DFT code", "known_error": "In our tests on 61 crystals, our DFT code and VASP agreed within 0.05 eV on a centre and 1 point on a share nine times in ten, but another choice of orbitals often changes a share by 10 to 60% of itself, and typically moves a centre by 0.1 eV, or by 0.3 for an early metal's d and 0.7 for a metal's p."}, "notes": ["Our DFT code projects the states on free atoms' orbitals, made orthogonal by Löwdin's method, and our own script averages over energy, so counts and shares are approximate.", "A shell's centre is the mean energy of the middle 80% of its filled states, over all its element's atoms, and its marks are the means around their 10% and 90% points. Its count includes its share of the bonds, so a formally empty shell has one too.", "Energies are from the Fermi level, and states are counted down to −12 eV, or −17 for Si 3p. A shell may have gaps between its marks, so its centre is a mean and needn't be a level. Weight in a distant band can pull a mark far out, and the centre too.", "Densities of states are of both spins, and are converged to about 5%, except beside narrow peaks and in dips. Those at the Fermi level are averaged over about 0.1 eV, so beside a steep edge they take in its tail.", "The rest of the states lies in shells that aren't named, such as most elements' outer s, or in no orbital, as between the atoms. Most metals' empty p shells aren't projected on, so their neighbours' counts and shares take in part of that weight.", "The remaining notes are on the crystal's structure and ground state.", "r²SCAN can give a metal moments that are too large, or that the real one lacks, and can choose the wrong order."], "values": {"filled_shells": {"Mn 3d": {"electrons_per_atom": 6.0, "centre_eV": -2.05, "lower_mark_eV": -4.6, "upper_mark_eV": -0.6}, "Si 3p": {"electrons_per_atom": 3.0, "centre_eV": -3.68, "lower_mark_eV": -7.7, "upper_mark_eV": -1.0}}, "states_at_the_fermi_level_per_eV_per_atom": 0.44, "mean_states_per_eV_per_atom_in_ranges_from_the_fermi_level": {"−1.5 to 0 eV": 0.92, "−0.3 to 0 eV": 0.48, "0 to 0.3 eV": 0.33, "0 to 1.5 eV": 0.37}, "shares_at_the_fermi_level_percent": {"Mn 3d": 73, "Si 3p": 18, "the rest": 10}, "states_at_the_fermi_level_per_eV_per_atom_of_its_element": {"Mn 3d": 0.69, "Si 3p": 0.17}}, "structure": {"cell": {"a": 5.014, "c": 7.799}, "sites": [["Mg", "1a", 0, 0, 0], ["Mn", "6i", 0.5, 0, 0.2515], ["Si", "2c", "1/3", "2/3", 0], ["Si", "2d", "1/3", "2/3", 0.5], ["Si", "2e", 0, 0, 0.3427]], "relaxed_in": "r²SCAN", "starting_structure": "a guess, made by putting other elements into another crystal's structure, and relaxing or resizing it with learned potentials"}, "ground_state": {"method": "r²SCAN", "program": "our DFT code", "energy_above_hull_meV_per_atom": 75, "magnetic_order": "antiferromagnetic"}, "notes_on_the_results": {"notes": ["Within 1.5 eV of the Fermi level the density of states, per eV and atom and averaged over about 0.1 eV, is highest (1.56) at −1.05 eV. It stays above half of that from −2.93 to −0.38 eV, which reaches beyond those 1.5 eV. Within 1.5 eV of the Fermi level it is lowest (0.17) at +0.50 eV."]}, "run_times": {"this_property": ["Our DFT code, r²SCAN single point with density of states (26 atoms, 192 k-points, 1,125-point k-mesh for the density of states, spin-polarised): 37 s on 16 vCPUs (AMD EPYC)."]}}